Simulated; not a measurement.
{"formula": "Nb5Co4P4", "space_group": "I4/m", "property": "plasma frequency and Fermi velocity", "method": {"name": "r²SCAN", "program": "The DFT code and BoltzTraP2 26.3.1", "known_error": "In our tests on 28 metals, its plasma frequencies missed the measured ones by 13% in the median and were mostly too high, most of all in the magnets Fe and FeSn, at 1.7 and 2.6 times the measured."}, "notes": ["BoltzTraP2 interpolated the bands from 1311 irreducible k-points. The sums over the Fermi surface are at 300 K, without spin–orbit coupling. The plasma frequency is Drude's, unscreened. All electrons are taken to have one mean free path λ, which isn't calculated. Correlations that make electrons heavier are left out.", "These are the figures of the magnetic order that is given, and can change much with that order.", "The remaining notes are on the crystal's structure and ground state.", "r²SCAN can give a metal moments that are too large, or that the real one lacks, and can choose the wrong order."], "caution": "The crystal's structure or ground state is in some doubt; see the notes after the results.", "values": {"plasma_frequency_eV": 2.24, "rms_fermi_velocity_1e5_m_per_s": 2.33, "resistivity_times_mean_free_path_1e-16_ohm_m2": 25.0, "lowest_plasma_frequency_eV": 2.12, "highest_plasma_frequency_eV": 2.46, "resistivity_times_mean_free_path_along_best_axis_1e-16_ohm_m2": 20.2, "resistivity_times_mean_free_path_along_worst_axis_1e-16_ohm_m2": 28.4, "spin_polarisation_of_current_percent": 0}, "structure": {"cell": {"a": 9.894, "c": 3.519}, "sites": [["Nb", "2a", 0, 0, 0], ["Nb", "8h", 0.3033, 0.3695, 0], ["Co", "8h", 0.1036, 0.5769, 0], ["P", "8h", 0.0565, 0.2607, 0]], "relaxed_in": "r²SCAN", "starting_structure": "a guess, made by putting other elements into another crystal's structure, and relaxing or resizing it with learned potentials"}, "ground_state": {"method": "r²SCAN", "program": "dft", "energy_above_hull_meV_per_atom": 0, "magnetic_order": "ferromagnetic", "kind_of_order_is_decided_in_this_method": false}, "notes_on_the_results": {"notes": ["The plasma frequency is 2.12 eV in the ab plane and 2.46 along c, with a root mean square of 2.24.", "The resistivity times λ is 28.4 × 10⁻¹⁶ Ω m² in the ab plane and 20.2 along c, with a harmonic mean of 25.0.", "The mean plasma frequency is 1.58 eV for the majority spin and 1.58 eV for the minority spin, which add in squares. In these sums the two spins have 0.21 and 0.26 states per eV and atom, with root-mean-square velocities of 2.48 and 2.20 × 10⁵ m/s. With one relaxation time, the current's spin polarisation is 0%.", "The remaining notes are on the crystal's structure and ground state.", "The magnetic order is undecided, since the lowest states are too close to rank with confidence."]}, "run_times": {"this_property": ["r²SCAN single point with band energies, 9 runs (13 atoms, 648 k-points, spin-polarised): from 24 s (bands at 96 k-points) to 42 s (bands at 320 k-points) on 16 vCPUs (AMD EPYC), summing to 5.2 min.", "BoltzTraP2, band interpolation and Boltzmann transport, 4 runs (13 atoms): from 4 s (15 bands, 96 irreducible k-points) to 10 s (15 bands, 1,311 irreducible k-points) on 4 vCPUs (AMD EPYC), summing to 23 s.", "Together these used 86 vCPU-minutes."]}}